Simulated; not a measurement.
{"material": "Fd-3m MgCu₂(110) on R-3m Sr₂NI(0001)", "family": "metals on semiconductors and insulators", "design": {"substrate": "Sr2NI", "film": "MgCu2", "fit": 1}, "method": "One abrupt interface between two stoichiometric slabs in vacuum, at 0 K, with the film strained to the substrate. Indices are on the axes of each space group's standard setting. Each crystal was relaxed beforehand in r²SCAN+rVV10 in VASP. The learned potential PET-MAD ranked its faces and endings, and with D3 chose the arrangement, and but for magnetic metals and some other magnets set the film's thinning and inner displacements and each slab's far face, which DFT holds as they are. r²SCAN+rVV10 in our DFT code (PAW, 480 eV, dipole correction) relaxed up to 6 Å on each side of the interface, and the same atoms of each slab alone, for up to three pairs of endings. The values are those of the pair with the highest work of separation less the cost of its two cuts, which is the potential's less what the bare slabs gain in DFT. Band edges are those of the unstrained bulk crystals in HSE06, plus any spin–orbit shift from r²SCAN in VASP, lined up by the atoms' potentials in each slab's middle, and followed to the interface along any field there.", "check_against_measurements": {"summary": "The barriers were compared with published measurements on 249 pairs, whatever face was measured and with a pair's two barriers related by its measured gap, and were 0.45 eV off for electrons and 0.53 for holes (root mean square), with the largest misses on wide gaps. Their differences between two substrates under one metal beat predicting none, though for electrons only narrowly without the gaps of over 5 eV, but those between two metals on one substrate didn't: they were 0.44 eV off against 0.38, though 70% of those measured at 0.2 eV or more had the right sign. The works were compared with those of 62 pairs, mostly from liquid drops on ceramics or glass and then raised by 28% (the median by which the solid metals' calculated surface energies exceed their liquids' measured surface tensions), and were 0.76 J/m² too high on average, most of all on nitrides, SiC and diamond, and their differences were worse than predicting none (1.04 against 0.54 J/m²). The dipole is unchecked. Where two metals' barriers were calculated to differ by 0.65 eV or more, the measured difference was typically a third of that, so a ranking of metals is the calculation's, and may not hold in real contacts. The 25 electron barriers that were calculated at 0.6 eV or less, with 1.5 eV or more for holes, were 0.5 eV too low on average. About a fifth of the library was added after this comparison: most of its magnets, ordered alloys and semimetals, every crystal of over 24 atoms, and those with Pr, Nd or a noble gas. Eleven electron barriers with those metals, seven of them Cr's, were then 0.77 eV off, or 0.43 without Cr on BN, which was 2.2 eV too low. Three more were stopped unfinished.", "properties": {"electron barrier": {"bar": "missed, with an error in a change of substrate of 0.63 eV, against a bar of 0.40 and 1.31 for predicting no change", "least_change_taken_as_resolved": "0.65 eV"}, "hole barrier": {"bar": "missed, with an error in a change of substrate of 0.80 eV, against a bar of 0.40 and 1.71 for predicting no change", "least_change_taken_as_resolved": "0.8 eV"}}, "failed": {"a barrier's change between two metals on one substrate": "an error of 0.44 eV, against a bar of 0.40 and 0.38 for predicting no change", "work of separation": "an error in a change of 1.04 J/m², against a bar of 0.45 and 0.54 for predicting no change"}}, "known_limit": "Against measurements of liquid metals on crystals with a gap, this method's works of separation did worse than predicting no change. They are those of ideal, clean faces, and can be many times the measured ones, above all on diamond, SiC and nitrides. Our DFT code often warns that a k-mesh, which is shifted off Γ, lacks the crystal's symmetry. For 107 bulk crystals with that warning, the HSE06 gaps were within 0.1 eV of VASP's. Its effect on the slabs is untested.", "warnings": ["Nothing tests how far the two crystals would react in time, or whether this interface could be grown. Other faces, endings or oxygen contents can give very different values."], "caution": "Some of these results are doubtful; see the notes after them.", "substrate": {"formula": "Sr2NI", "space_group": "R-3m", "lattice_lengths_A": [4.003, 4.003, 23.135], "face": "(0001)", "cells_in_the_ending": 2, "outer_planes_before_relaxing": "I, Sr₂ at 2.5 Å", "on_the_relaxed_bare_face": "each element's outermost atom lies at a depth of 0.0 Å for I, 2.4 Å for Sr and 3.7 Å for N", "hse06_gap_eV": 2.8, "r2scan_rvv10_gap_without_spin_orbit_coupling_eV": 2.2, "spin_orbit_coupling_included": true, "bare_ionisation_energy_eV": 5.94, "bare_electron_affinity_eV": 3.14}, "film": {"formula": "MgCu2", "space_group": "Fd-3m", "lattice_lengths_A": [6.94, 6.94, 6.94], "face": "(110)", "cells_in_the_ending": 1, "outer_planes_before_relaxing": "Cu₂, Mg₂Cu₂ at 1.2 Å, Cu₂ at 2.5 Å", "on_the_relaxed_bare_face": "each element's outermost atom lies at a depth of 0.0 Å for Cu and 1.0 Å for Mg", "note": "The lattice lengths are the unstrained crystal's, and the bare levels the strained film's.", "bare_work_function_eV": 4.14}, "fit": "4 cells of MgCu₂(110) on 10 of Sr₂NI(0001), with [001] along [1-100], in 138.8 Å² and 240 atoms; the film is strained by +2.0% and −0.1% in the plane and −0.4% along its normal", "values": {"electron_barrier_eV": 0.83, "hole_barrier_eV": 1.97, "work_of_separation_J_per_m2": 0.48, "shortest_distance_across_A": 2.65, "interface_dipole_eV": 0.17}, "standard_errors": {"work_of_separation_J_per_m2": 0.04, "electron_barrier_eV": 0.19, "hole_barrier_eV": 0.19, "interface_dipole_eV": 0.23, "shortest_distance_across_A": 0.04}, "definitions": {"electron_barrier_eV": "The substrate's conduction edge less the Fermi level.", "hole_barrier_eV": "The Fermi level less the substrate's valence edge.", "work_of_separation_J_per_m2": "The energy to part the interface into two relaxed slabs, with the film still strained.", "shortest_distance_across_A": "The shortest distance between an atom of the substrate and one of the film.", "interface_dipole_eV": "How far joining raises the film's levels against the substrate's, from where a common vacuum level puts them.", "standard_errors": "Rough allowances for tied endings, a field in a slab, charge in r²SCAN's bands or a semimetal's gap on the k-mesh. They aren't statistical, and leave out the method's own error."}, "search": ["the learned potential PET-MAD, with D3's dispersion, relaxed 32 placings of 3 pairs of endings, and has a work of separation of 0.48 J/m² for this one", "Sr₂NI(0001) is made neutral by a partly filled outer plane, and ends, before relaxing and in 2 cells of its face, in I, Sr₂ at 2.5 Å", "MgCu₂ ends, before relaxing and in one cell of its face, in Cu₂, Mg₂Cu₂ at 1.2 Å, Cu₂ at 2.5 Å"], "other_endings": ["in the same DFT with MgCu₂ ending in Cu, Mg₂Cu₂ at 1.2 Å, Cu₂ at 2.5 Å (the cut goes through a plane of Cu₂, and leaves it partly filled, with Cu), which ranks 0.08 J/m² behind: electron barrier 1.21 eV, hole barrier 1.58 eV, dipole −0.29 eV and work of separation 0.40 J/m², with a bare work function of 4.06 eV for MgCu₂ and Cu–I nearest across (its joined cell's furthest atom, of I, moved 0.38 Å)", "in the same DFT with MgCu₂ ending in Mg₂Cu₂, Cu₂ at 1.2 Å, Mg₂Cu₂ at 2.5 Å, which ranks 0.18 J/m² behind: electron barrier 0.40 eV, hole barrier 2.39 eV, dipole +0.44 eV and work of separation 0.29 J/m², with a bare work function of 3.99 eV for MgCu₂ and Mg–I nearest across (its joined cell's furthest atom, of I, moved 0.21 Å)", "another pair of endings ties with the first, in this ranking or in the potential's alone, so its values could have come first"], "bonding": "shortest distance across 2.65 Å (Cu–I, the film's atom first); contacts within 1.17 times their covalent radii and 0.7 Å of both atoms' shortest: Cu–I 8.6 per nm² at 2.65–3.16 Å", "structure": {"cell_A": [[-6.004, -3.466, 0.0], [10.007, -17.332, 0.0], [0.0, 0.0, 50.4]], "symbols": "I Sr Sr N N Sr Sr I I Sr Sr N N Sr Sr I I Sr Sr N N Sr Sr I I Sr Sr N N Sr Sr I I Sr Sr N N Sr Sr I I Sr Sr N N Sr Sr I I Sr Sr N N Sr Sr I I Sr Sr N N Sr Sr I I Sr Sr N N Sr Sr I I Sr Sr N N Sr Sr I I Sr Sr N N Sr Sr I I Sr Sr N N Sr Sr I I Sr Sr N N Sr Sr I I Sr Sr N N Sr Sr I I Sr Sr N N Sr Sr I Mg Mg Cu Cu Cu Cu Mg Mg Cu Cu Cu Cu Mg Mg Cu Cu Cu Cu Mg Mg Cu Cu Cu Cu Mg Mg Cu Cu Cu Cu Mg Mg Cu Cu Cu Cu Mg Mg Cu Cu Cu Cu Mg Mg Cu Cu Cu Cu Mg Mg Cu Cu Cu Cu Mg Mg Cu Cu Cu Cu Mg Mg Cu Cu Cu Cu Mg Mg Cu Cu Cu Cu Mg Mg Cu Cu Cu Cu Mg Mg Cu Cu Cu Cu Mg Mg Cu Cu Cu Cu Mg Mg Cu Cu Cu Cu Mg Mg Cu Cu Cu Cu Mg Mg Cu Cu Cu Cu Mg Mg Cu Cu Cu Cu Mg Mg Cu Cu Cu Cu", "substrate_atoms": 120, "positions_from_the_learned_potential_A": [[5.97, -12.73, 7.62], [4.05, -13.84, 10.05], [5.94, -10.43, 9.98], [3.98, -11.56, 11.36], [2.02, -15.01, 11.32], [1.99, -12.72, 12.63], [6.02, -12.7, 12.66], [-0.0, -13.87, 15.17], [4.0, -13.87, 15.17], [4.0, -11.55, 17.71], [2.0, -15.02, 17.71], [6.0, -12.71, 19.03], [2.0, -12.71, 19.03], [4.0, -13.87, 20.34], [0.0, -13.87, 20.34], [2.0, -15.02, 22.88], [4.0, -11.55, 22.88], [6.01, -12.7, 25.39], [2.0, -12.71, 25.38], [2.02, -17.32, 26.73], [3.98, -13.87, 26.71], [6.01, -15.0, 28.0], [2.02, -15.02, 28.03], [6.02, -12.7, 30.35], [3.97, -9.26, 7.62], [2.04, -10.38, 10.05], [3.94, -6.97, 9.98], [1.98, -8.1, 11.36], [0.02, -11.54, 11.32], [-0.01, -9.25, 12.63], [4.02, -9.24, 12.66], [-2.0, -10.4, 15.17], [2.0, -10.4, 15.17], [2.0, -8.09, 17.71], [-0.0, -11.55, 17.71], [4.0, -9.24, 19.03], [-0.0, -9.24, 19.03], [2.0, -10.4, 20.34], [-2.0, -10.4, 20.34], [-0.0, -11.55, 22.88], [2.0, -8.09, 22.88], [4.01, -9.24, 25.39], [-0.01, -9.25, 25.38], [0.02, -13.85, 26.73], [1.98, -10.41, 26.72], [4.02, -11.56, 27.99], [0.01, -11.56, 28.03], [4.0, -9.27, 30.36], [1.97, -5.79, 7.62], [0.04, -6.91, 10.05], [1.94, -3.5, 9.98], [-0.02, -4.63, 11.36], [-1.98, -8.08, 11.32], [-2.01, -5.79, 12.63], [2.01, -5.77, 12.66], [-4.0, -6.93, 15.17], [-0.0, -6.93, 15.17], [-0.0, -4.62, 17.71], [-2.0, -8.09, 17.71], [2.0, -5.78, 19.03], [-2.0, -5.78, 19.03], [0.0, -6.93, 20.34], [-4.0, -6.93, 20.34], [-2.0, -8.09, 22.88], [-0.0, -4.62, 22.88], [2.0, -5.78, 25.38], [-2.02, -5.79, 25.38], [-1.99, -10.39, 26.73], [-0.03, -6.96, 26.71], [2.01, -8.1, 27.99], [-2.02, -8.11, 28.02], [1.86, -5.81, 30.35], [-0.03, -2.33, 7.62], [-1.96, -3.44, 10.05], [-0.06, -0.03, 9.98], [7.98, -18.5, 11.36], [-3.99, -4.61, 11.32], [-4.02, -2.32, 12.63], [0.01, -2.3, 12.66], [-6.0, -3.47, 15.17], [-2.0, -3.47, 15.17], [-2.0, -1.16, 17.71], [-4.0, -4.62, 17.71], [0.0, -2.31, 19.03], [-4.0, -2.31, 19.03], [-2.0, -3.47, 20.34], [-6.0, -3.47, 20.34], [-4.0, -4.62, 22.88], [-2.0, -1.16, 22.88], [-0.01, -2.31, 25.37], [6.0, -19.64, 25.38], [-4.0, -6.93, 26.7], [-2.04, -3.48, 26.7], [-0.0, -4.62, 27.95], [-4.03, -4.63, 28.01], [-0.09, -2.41, 30.34], [7.97, -16.19, 7.62], [6.05, -17.31, 10.05], [7.95, -13.9, 9.98], [5.98, -15.03, 11.36], [4.02, -18.48, 11.32], [3.99, -16.19, 12.63], [8.02, -16.17, 12.66], [2.0, -17.33, 15.17], [6.0, -17.33, 15.17], [6.0, -15.02, 17.71], [4.0, -18.49, 17.71], [8.01, -16.18, 19.03], [4.0, -16.18, 19.03], [6.0, -17.33, 20.34], [2.0, -17.33, 20.34], [4.0, -18.49, 22.88], [6.0, -15.02, 22.88], [8.01, -16.16, 25.39], [4.0, -16.18, 25.38], [4.01, -20.79, 26.73], [5.98, -17.34, 26.72], [8.01, -18.47, 27.99], [4.02, -18.49, 28.04], [7.99, -16.17, 30.37], [4.6, -19.32, 42.78], [-2.49, -3.2, 42.78], [0.31, -3.02, 42.7], [-0.94, -0.86, 42.7], [-4.73, -4.49, 41.8], [6.85, -18.02, 41.8], [-1.04, -2.36, 40.41], [9.16, -16.69, 40.41], [-3.94, -2.59, 40.47], [-2.69, -4.76, 40.47], [6.94, -17.97, 39.29], [-4.82, -4.54, 39.29], [4.69, -19.27, 38.06], [-2.57, -3.24, 38.06], [0.31, -3.02, 38.06], [-0.94, -0.86, 38.06], [-4.82, -4.55, 36.85], [6.95, -17.96, 36.84], [-1.05, -2.38, 35.67], [9.18, -16.67, 35.67], [-3.94, -2.58, 35.68], [-2.68, -4.75, 35.67], [6.9, -18.0, 34.41], [-4.78, -4.5, 34.42], [4.68, -19.29, 33.21], [-2.55, -3.21, 33.2], [0.33, -3.01, 33.3], [-0.94, -0.85, 33.33], [-4.67, -4.45, 32.08], [6.77, -18.02, 32.05], [-2.9, -6.32, 42.78], [0.01, -7.53, 42.78], [2.81, -7.35, 42.7], [1.56, -5.19, 42.7], [-2.23, -8.82, 41.8], [-0.65, -5.02, 41.8], [1.47, -6.69, 40.41], [1.66, -3.69, 40.41], [-1.44, -6.92, 40.47], [-0.19, -9.09, 40.47], [-0.57, -4.97, 39.29], [-2.31, -8.87, 39.29], [-2.81, -6.27, 38.06], [-0.07, -7.58, 38.06], [2.81, -7.36, 38.06], [1.56, -5.19, 38.06], [-2.32, -8.88, 36.85], [-0.55, -4.96, 36.85], [1.44, -6.7, 35.67], [1.69, -3.67, 35.66], [-1.44, -6.92, 35.67], [-0.18, -9.09, 35.68], [-0.58, -4.98, 34.42], [-2.27, -8.85, 34.43], [-2.82, -6.27, 33.2], [-0.03, -7.57, 33.2], [2.82, -7.36, 33.34], [1.58, -5.18, 33.31], [-2.17, -8.78, 32.08], [-0.64, -5.02, 32.08], [-0.4, -10.65, 42.78], [2.51, -11.86, 42.78], [5.31, -11.69, 42.7], [4.06, -9.52, 42.7], [0.27, -13.16, 41.8], [1.85, -9.36, 41.8], [3.97, -11.02, 40.41], [4.16, -8.03, 40.41], [1.06, -11.26, 40.47], [2.31, -13.42, 40.47], [1.94, -9.31, 39.29], [0.19, -13.21, 39.29], [-0.31, -10.61, 38.06], [2.43, -11.91, 38.06], [5.31, -11.69, 38.06], [4.06, -9.52, 38.06], [0.17, -13.21, 36.85], [1.95, -9.3, 36.85], [3.94, -11.04, 35.66], [4.19, -8.02, 35.67], [1.06, -11.26, 35.67], [2.31, -13.42, 35.67], [1.9, -9.33, 34.41], [0.21, -13.2, 34.41], [-0.34, -10.6, 33.21], [2.45, -11.92, 33.2], [5.3, -11.69, 33.31], [4.06, -9.53, 33.29], [0.29, -13.09, 32.06], [1.81, -9.42, 32.06], [2.1, -14.99, 42.78], [5.01, -16.2, 42.78], [7.81, -16.02, 42.7], [6.56, -13.86, 42.7], [2.77, -17.49, 41.8], [4.35, -13.69, 41.8], [6.47, -15.36, 40.41], [6.66, -12.36, 40.41], [3.56, -15.59, 40.47], [4.81, -17.76, 40.47], [4.44, -13.64, 39.29], [2.69, -17.54, 39.29], [2.19, -14.94, 38.06], [4.94, -16.24, 38.06], [7.81, -16.02, 38.06], [6.56, -13.86, 38.06], [2.67, -17.55, 36.84], [4.45, -13.63, 36.84], [6.44, -15.38, 35.66], [6.68, -12.35, 35.67], [3.56, -15.59, 35.67], [4.81, -17.76, 35.66], [4.39, -13.67, 34.41], [2.71, -17.51, 34.41], [2.15, -14.96, 33.2], [4.93, -16.22, 33.2], [7.8, -16.02, 33.29], [6.55, -13.87, 33.31], [2.83, -17.5, 32.06], [4.27, -13.73, 32.06]], "relaxed_positions_A": [[5.97, -12.73, 7.62], [4.05, -13.84, 10.05], [5.94, -10.43, 9.98], [3.98, -11.56, 11.36], [2.02, -15.01, 11.32], [1.99, -12.72, 12.63], [6.02, -12.7, 12.66], [0.0, -13.87, 15.17], [4.0, -13.87, 15.17], [4.0, -11.55, 17.71], [2.0, -15.02, 17.71], [6.0, -12.71, 19.03], [2.0, -12.71, 19.03], [4.0, -13.87, 20.34], [0.0, -13.87, 20.34], [2.0, -15.02, 22.88], [4.0, -11.55, 22.88], [6.02, -12.7, 25.41], [2.0, -12.71, 25.4], [2.02, -17.32, 26.72], [3.99, -13.87, 26.71], [6.0, -15.01, 28.01], [2.02, -15.01, 28.04], [6.02, -12.7, 30.36], [3.97, -9.26, 7.62], [2.04, -10.38, 10.05], [3.94, -6.97, 9.98], [1.98, -8.1, 11.36], [0.02, -11.54, 11.32], [-0.01, -9.25, 12.63], [4.02, -9.24, 12.66], [-2.0, -10.4, 15.17], [2.0, -10.4, 15.17], [2.0, -8.09, 17.71], [0.0, -11.55, 17.71], [4.0, -9.24, 19.03], [0.0, -9.24, 19.03], [2.0, -10.4, 20.34], [-2.0, -10.4, 20.34], [0.0, -11.55, 22.88], [2.0, -8.09, 22.88], [4.01, -9.24, 25.41], [-0.01, -9.25, 25.4], [0.02, -13.85, 26.72], [1.99, -10.41, 26.71], [4.01, -11.56, 28.01], [0.01, -11.55, 28.05], [3.99, -9.27, 30.36], [1.97, -5.79, 7.62], [0.04, -6.91, 10.05], [1.94, -3.5, 9.98], [-0.02, -4.63, 11.36], [-1.98, -8.08, 11.32], [-2.01, -5.79, 12.63], [2.01, -5.77, 12.66], [-4.0, -6.93, 15.17], [0.0, -6.93, 15.17], [0.0, -4.62, 17.71], [-2.0, -8.09, 17.71], [2.0, -5.78, 19.03], [-2.0, -5.78, 19.03], [0.0, -6.93, 20.34], [-4.0, -6.93, 20.34], [-2.0, -8.09, 22.88], [0.0, -4.62, 22.88], [2.01, -5.78, 25.41], [-2.02, -5.79, 25.4], [-1.99, -10.39, 26.73], [-0.02, -6.95, 26.7], [2.0, -8.1, 28.0], [-2.01, -8.1, 28.06], [1.87, -5.83, 30.35], [-0.03, -2.33, 7.62], [-1.96, -3.44, 10.05], [-0.06, -0.03, 9.98], [7.98, -18.5, 11.36], [-3.99, -4.61, 11.32], [-4.02, -2.32, 12.63], [0.01, -2.3, 12.66], [-6.0, -3.47, 15.17], [-2.0, -3.47, 15.17], [-2.0, -1.16, 17.71], [-4.0, -4.62, 17.71], [0.0, -2.31, 19.03], [-4.0, -2.31, 19.03], [-2.0, -3.47, 20.34], [-6.0, -3.47, 20.34], [-4.0, -4.62, 22.88], [-2.0, -1.16, 22.88], [0.0, -2.3, 25.41], [6.0, -19.65, 25.4], [-3.99, -6.93, 26.72], [-2.03, -3.47, 26.7], [-0.01, -4.63, 27.97], [-4.01, -4.63, 28.06], [-0.11, -2.4, 30.35], [7.97, -16.19, 7.62], [6.05, -17.31, 10.05], [7.95, -13.9, 9.98], [5.98, -15.03, 11.36], [4.02, -18.48, 11.32], [3.99, -16.19, 12.63], [8.02, -16.17, 12.66], [2.0, -17.33, 15.17], [6.0, -17.33, 15.17], [6.0, -15.02, 17.71], [4.0, -18.49, 17.71], [8.01, -16.18, 19.03], [4.0, -16.18, 19.03], [6.0, -17.33, 20.34], [2.0, -17.33, 20.34], [4.0, -18.49, 22.88], [6.0, -15.02, 22.88], [8.01, -16.17, 25.41], [4.0, -16.18, 25.4], [4.02, -20.79, 26.73], [5.99, -17.34, 26.71], [8.0, -18.48, 28.0], [4.01, -18.48, 28.05], [7.97, -16.18, 30.36], [4.6, -19.32, 42.83], [-2.49, -3.19, 42.83], [0.31, -3.02, 42.75], [-0.94, -0.85, 42.75], [-4.74, -4.49, 41.84], [6.85, -18.02, 41.85], [-1.04, -2.36, 40.45], [9.16, -16.69, 40.45], [-3.94, -2.59, 40.51], [-2.69, -4.76, 40.52], [6.94, -17.97, 39.33], [-4.82, -4.54, 39.33], [4.69, -19.27, 38.11], [-2.57, -3.24, 38.11], [0.31, -3.02, 38.11], [-0.94, -0.86, 38.11], [-4.82, -4.54, 36.88], [6.94, -17.97, 36.88], [-1.07, -2.38, 35.67], [9.19, -16.66, 35.67], [-3.94, -2.59, 35.69], [-2.68, -4.75, 35.68], [6.9, -17.99, 34.44], [-4.77, -4.51, 34.44], [4.68, -19.29, 33.17], [-2.54, -3.21, 33.16], [0.33, -3.02, 33.33], [-0.94, -0.85, 33.34], [-4.69, -4.46, 32.1], [6.82, -18.02, 32.08], [-2.9, -6.32, 42.83], [0.01, -7.53, 42.83], [2.81, -7.35, 42.75], [1.56, -5.19, 42.75], [-2.23, -8.82, 41.84], [-0.65, -5.02, 41.85], [1.46, -6.69, 40.45], [1.65, -3.69, 40.45], [-1.44, -6.92, 40.51], [-0.19, -9.09, 40.52], [-0.57, -4.97, 39.33], [-2.32, -8.87, 39.33], [-2.82, -6.27, 38.11], [-0.07, -7.57, 38.11], [2.81, -7.36, 38.11], [1.56, -5.19, 38.11], [-2.32, -8.87, 36.88], [-0.56, -4.97, 36.88], [1.43, -6.7, 35.67], [1.7, -3.66, 35.67], [-1.43, -6.92, 35.67], [-0.19, -9.09, 35.69], [-0.59, -4.98, 34.43], [-2.27, -8.85, 34.44], [-2.82, -6.27, 33.16], [-0.03, -7.56, 33.16], [2.82, -7.36, 33.35], [1.57, -5.18, 33.33], [-2.19, -8.79, 32.1], [-0.65, -5.02, 32.07], [-0.4, -10.65, 42.83], [2.51, -11.86, 42.83], [5.31, -11.69, 42.75], [4.06, -9.52, 42.75], [0.27, -13.15, 41.84], [1.85, -9.35, 41.85], [3.97, -11.02, 40.45], [4.16, -8.02, 40.45], [1.06, -11.25, 40.51], [2.31, -13.42, 40.52], [1.93, -9.3, 39.33], [0.19, -13.2, 39.33], [-0.31, -10.6, 38.11], [2.43, -11.91, 38.11], [5.31, -11.69, 38.11], [4.06, -9.52, 38.11], [0.18, -13.21, 36.88], [1.94, -9.3, 36.88], [3.92, -11.04, 35.67], [4.2, -8.01, 35.67], [1.05, -11.26, 35.67], [2.3, -13.43, 35.69], [1.9, -9.33, 34.44], [0.21, -13.2, 34.43], [-0.34, -10.6, 33.17], [2.45, -11.91, 33.16], [5.29, -11.69, 33.33], [4.06, -9.53, 33.33], [0.27, -13.12, 32.07], [1.83, -9.38, 32.08], [2.1, -14.98, 42.83], [5.01, -16.19, 42.83], [7.81, -16.02, 42.75], [6.56, -13.85, 42.75], [2.77, -17.49, 41.84], [4.35, -13.69, 41.85], [6.47, -15.36, 40.45], [6.66, -12.36, 40.45], [3.56, -15.59, 40.51], [4.81, -17.76, 40.52], [4.44, -13.64, 39.33], [2.69, -17.54, 39.33], [2.19, -14.94, 38.11], [4.93, -16.24, 38.11], [7.81, -16.02, 38.11], [6.56, -13.86, 38.11], [2.68, -17.54, 36.88], [4.44, -13.64, 36.88], [6.43, -15.38, 35.67], [6.69, -12.34, 35.67], [3.55, -15.59, 35.69], [4.81, -17.76, 35.67], [4.39, -13.67, 34.44], [2.71, -17.52, 34.43], [2.14, -14.96, 33.16], [4.94, -16.22, 33.16], [7.8, -16.02, 33.33], [6.55, -13.87, 33.33], [2.8, -17.5, 32.07], [4.29, -13.72, 32.09]], "largest_force_eV_per_A": 0.032}, "notes_on_the_results": {"warnings": ["Sr₂NI's bare levels, and so the dipole, are those of its partly filled plane, and may be far from a real surface's. So may the line-up, where the crystals hardly bond."]}, "run_times": ["structure search with the learned potential PET-MAD and D3 (240 atoms): 351 s on 16 vCPUs (AMD EPYC).", "r²SCAN+rVV10 potentials and edges of a bulk crystal in our DFT code (4 atoms): 5 s on 16 vCPUs (AMD EPYC).", "HSE06 band edges of a bulk crystal in our DFT code (4 atoms): 7 s on 16 vCPUs (AMD EPYC).", "r²SCAN+rVV10 relaxation of a slab in our DFT code, 7 runs (120 to 240 atoms): 206 to 3,982 s each on 16 vCPUs (AMD EPYC).", "r²SCAN+rVV10 single point of a slab in our DFT code, 3 runs (240 atoms): 1,112 to 1,956 s each on 60 vCPUs (AMD EPYC, Intel Xeon).", "r²SCAN+rVV10 single point of a slab in our DFT code, 4 runs (120 atoms): 292 to 339 s each on 16 vCPUs (AMD EPYC)."]}